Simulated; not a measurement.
{"reaction": "Ir(acac)(CO)2 + Si2H6 → IrH(CO)2 + CH3C(O)CHC(CH3)OSiH2SiH3", "what": "Exchange of ligands in the gas: acac on Ir changes places with H on the Si of Si2H6.", "abbreviations": {"acac": "acetylacetonate, C5H7O2"}, "about": "One reaction of two uncharged molecules in the gas. The first is a precursor for atomic layer or chemical vapour deposition, a fragment of one or the product of its earlier exchanges, and the other a co-reactant, etchant, by-product or radical that it may meet. Such reactions run where doses overlap, and are only analogues of those on a surface. The reaction was listed by rule, so the same pair may react faster in another way, and its molecules may never have been made. Each is taken as a monomer, though some, such as BH3 and many of Al's, dimerise. Formulas show which atoms are joined, and no multiple bonds.", "method": {"program": "PySCF 2.15.1, in Gaussian basis sets with density fitting. Elements beyond Kr have scalar-relativistic core potentials, and lighter ones no relativity.", "search": "The learned potential OrbMol-v2 searched each molecule's shapes, conformers and spins. It sought the path from random guesses with the bonds half made, and by drawing the free molecules together, and followed each saddle down on both sides. Isomers of one complex are taken to interconvert freely.", "structures": "The lowest few forms of each molecule and the lowest path's saddles were relaxed in ωB97X-D3(BJ), in def2-TZVP with def2-SVP on C and H. So were that path's intermediates, and the reactants' complex and the deepest one where the potential binds them by over 34 kJ/mol, in one whole spin. That functional also gave the harmonic vibrations (by finite differences), the dipoles, the Mayer bond orders and the Hirshfeld charges, whose free atoms are spherical, spin-restricted Hartree–Fock ones.", "energies": "Single points on those structures in def2-TZVPD, with no counterpoise correction. ωB97M-V is the main method, and each molecule has the spin that is lowest in it. Open shells are unrestricted, and so is a singlet saddle, pair's complex or molecule with a partly filled d shell, where ωB97X-D3(BJ) finds that lower. Those states were tested for stability only in that functional, from which the others start. The d⁰ molecules of Cr, Ru and Os were tested too, unless a doubt says otherwise, but are taken as open shells only where all four functionals prefer that by 8 kJ/mol or more, since exact exchange favours it. Other singlet molecules are restricted and untested. r²SCAN has no exact exchange, and usually puts barriers too low. Spin–orbit coupling is left out, but for the levels of free O, OH and halogen atoms, which are from separate first-order PBE0 runs in our DFT code.", "thermal_terms": "Ideal gases at 1 bar, of rigid rotors with unscaled harmonic vibrations, each in one conformer. The entropy of modes under about 100 cm⁻¹ is damped by Grimme's formula. All the methods share these terms.", "rates": "Transition-state theory from the free reactants over each saddle, with Eckart's tunnelling. That is in series with their meeting, as hard spheres 5 Å across, and with the products' parting, by detailed balance with such a meeting (or for a single product, with its falling apart at kT/h). They're forward rates, in the limit of high pressure, with any complex in a steady state. An error of 10 kJ/mol changes one eightfold at 300 °C. The shared entropies' error can be tenfold too, and isn't in the spread."}, "known_errors": ["Against measurements on small molecules, ωB97M-V missed three of our five marks. Its reaction enthalpies are off by 7 kJ/mol on average (8%) in 27 cases with no transition metal, which passed, and by 20 (24%) in 14 with one, which missed. Its 16 rates of abstraction are off threefold on average, which passed. Its 12 other rates are off twentyfold, and their changes between like cases by 106%, which missed. The worst are its only two of transition metals: Ti(NMe2)4 with NH3 is ten million times too slow, for no known reason, and Fe(CO)4 with H2, which changes spin, 20,000 times too fast. Its 20 activation energies are off by 7 kJ/mol (42%), which missed. In that order CCSD(T), which lacks that Ti case, is off by 6%, 16%, elevenfold, eightfold and 21%. Four more cases have no calculated rate. Nearly all the rates are of silanes and germanes, and none is of Mo, W, Ru, Rh or Ir, nor of an exchange between centres, a silylation, an addition to an oxo or a transfer of O.", "In 47 random cases with a rate, most of them small, a separate search from other random starts gave one over ten times higher in 1 (2%), by 300,000 times, and over ten times lower in 2.", "DFT refines only the potential's lowest saddle for a stage, unless that fails. "], "molecules": {"Ir(acac)(CO)2": {"spin": "singlet", "reacting_bonds": ["Ir–O 2.04 Å, order 0.47; summed over that group's 2 donor atoms, 0.94"], "charges_e": ["Ir +0.09"], "dipole_D": 4.24, "symmetry_number": 2}, "Si2H6": {"spin": "singlet", "reacting_bonds": ["Si–H 1.49 Å, order 0.95"], "charges_e": ["Si +0.20"], "dipole_D": 0.0, "symmetry_number": 6}, "IrH(CO)2": {"spin": "singlet", "reacting_bonds": ["Ir–H 1.54 Å, order 0.97"], "charges_e": ["Ir -0.01"], "dipole_D": 1.49, "symmetry_number": 1}, "CH3C(O)CHC(CH3)OSiH2SiH3": {"spin": "singlet", "reacting_bonds": ["Si–O 1.70 Å, order 0.93; summed over that group's 2 donor atoms, 1.09"], "charges_e": ["Si +0.28"], "dipole_D": 3.68, "symmetry_number": 1}}, "reaction_enthalpy_at_298_K_kJ_mol": {"ωB97M-V": 148.1, "PW6B95-D3(BJ)": 146.6, "PBE0-D3(BJ)": 155.2, "r²SCAN-D4": 165.2, "range": "18.6 kJ/mol, 12% of their mean size", "signs": "agree"}, "of_which_zero_point_kJ_mol": -0.9, "reaction_entropy_at_298_K_J_mol_K": 45.4, "ωB97M-V_reaction_free_energy_at_1_bar_kJ_mol": {"100 °C": 131.1, "200 °C": 126.4, "300 °C": 121.7, "400 °C": 117.0}, "paths": [{"whole_spin": "singlet", "tries": 64, "path": "The lowest found. A lower one may exist.", "stages": [{"saddle_between": "the reactants' complex and an intermediate that of the reacting bonds has only the old Ir–O and the new Ir–H, by descents on the potential, whose saddle is like this one", "imaginary_mode_cm-1": "198i", "enthalpy_over_the_free_reactants_at_298_K_kJ_mol": {"ωB97M-V": 63.8, "PW6B95-D3(BJ)": 70.0, "PBE0-D3(BJ)": 62.0, "r²SCAN-D4": 63.8, "range": "8.0 kJ/mol, 12% of their mean size", "signs": "agree"}, "of_which_zero_point_kJ_mol": 0.8, "entropy_at_298_K_J_mol_K": -156.8, "parting": ["Ir–O 2.07 Å, order 0.44; summed over that group's 2 donor atoms, 0.74", "Si–H 1.65 Å, order 0.66"], "forming": ["Ir–H 1.74 Å, order 0.34", "Si–O 2.95 Å, order 0.00"], "other_bonds_between_the_two": ["Ir–Si 2.69 Å, order 0.30"], "charge_on_the_first_reactants_atoms_e": 0.03, "structure_Å": "Ir 0.00 0.00 0.00; C -2.53 -3.54 0.99; H -3.27 -3.36 0.19; H -1.87 -4.35 0.66; H -3.05 -3.84 1.91; C -1.71 -2.29 1.18; O -1.13 -1.87 0.13; C -1.62 -1.71 2.46; H -2.17 -2.20 3.26; C -0.87 -0.58 2.82; C -0.84 -0.14 4.27; H 0.20 -0.18 4.63; H -1.17 0.91 4.33; H -1.47 -0.77 4.91; O -0.16 0.16 2.05; C 0.10 -0.11 -1.85; O 0.14 -0.19 -2.99; C -0.39 1.83 -0.11; O -0.57 2.97 -0.14; Si 1.80 -1.95 0.46; H 3.26 -1.87 0.73; H 1.16 -2.47 1.70; H 1.69 -0.32 0.25; Si 1.53 -3.31 -1.40; H 0.15 -3.27 -1.94; H 1.88 -4.71 -1.05; H 2.47 -2.84 -2.46"}, {"saddle_between": "an intermediate that of the reacting bonds has only the old Ir–O and the new Ir–H and the products' complex, by descents in DFT", "imaginary_mode_cm-1": "202i", "enthalpy_over_the_free_reactants_at_298_K_kJ_mol": {"ωB97M-V": 88.5, "PW6B95-D3(BJ)": 93.2, "PBE0-D3(BJ)": 92.0, "r²SCAN-D4": 92.3, "range": "4.7 kJ/mol, 5% of their mean size", "signs": "agree"}, "of_which_zero_point_kJ_mol": 3.0, "entropy_at_298_K_J_mol_K": -166.4, "parting": ["Ir–O 2.19 Å, order 0.17; summed over that group's 2 donor atoms, 0.34", "Si–H 2.91 Å, order 0.00"], "forming": ["Ir–H 1.63 Å, order 0.84", "Si–O 1.89 Å, order 0.59"], "other_bonds_between_the_two": ["Ir–Si 2.49 Å, order 0.67"], "charge_on_the_first_reactants_atoms_e": 0.13, "structure_Å": "Ir 0.00 0.00 0.00; C -2.11 -3.58 1.55; H -2.90 -3.77 0.80; H -1.22 -4.16 1.24; H -2.44 -3.94 2.53; C -1.78 -2.12 1.58; O -1.46 -1.58 0.41; C -1.86 -1.38 2.72; H -2.19 -1.88 3.62; C -1.59 0.05 2.82; C -1.90 0.70 4.14; H -1.71 1.78 4.09; H -2.95 0.52 4.42; H -1.27 0.25 4.93; O -1.11 0.75 1.91; C 1.52 0.48 -0.88; O 2.49 0.73 -1.44; C -1.22 0.92 -1.23; O -1.90 1.45 -1.98; Si -0.42 -2.22 -1.03; H -0.10 -1.79 -2.43; H 1.03 -0.75 1.02; H -1.52 -3.19 -1.35; Si 1.38 -3.34 -0.10; H 1.48 -4.75 -0.59; H 1.23 -3.40 1.38; H 2.65 -2.64 -0.43"}], "lowest_complexes_found": [{"what": "an intermediate that of the reacting bonds has only the old Ir–O and the new Ir–H", "enthalpy_over_the_free_reactants_at_298_K_kJ_mol": {"ωB97M-V": -48.3, "PW6B95-D3(BJ)": -30.5, "PBE0-D3(BJ)": -41.1, "r²SCAN-D4": -39.8, "range": "17.8 kJ/mol, 45% of their mean size", "signs": "agree"}, "entropy_at_298_K_J_mol_K": -155.3, "parting": ["Ir–O 2.07 Å, order 0.42; summed over that group's 2 donor atoms, 0.72", "Si–H 2.68 Å, order 0.07"], "forming": ["Ir–H 1.61 Å, order 0.83", "Si–O 3.06 Å, order 0.00; summed over that group's 2 donor atoms, 0.04"], "other_bonds_between_the_two": ["Ir–Si 2.36 Å, order 0.89"], "charge_on_the_first_reactants_atoms_e": 0.19}]}], "rates": {"°C": [100, 200, 300, 400], "log10_rate_constant_cm3_per_molecule_and_s": {"ωB97M-V": [-28.1, -24.9, -23.1, -21.8], "PW6B95-D3(BJ)": [-28.4, -25.4, -23.5, -22.1], "PBE0-D3(BJ)": [-29.0, -25.3, -23.4, -22.1], "r²SCAN-D4": [-30.4, -25.7, -23.4, -22.1], "range": [2.3, 0.8, 0.4, 0.3]}, "ωB97M-V_log10_chance_per_collision": [-18.6, -15.4, -13.6, -12.4], "ωB97M-V_limited_at_300_°C_by": "a saddle", "ωB97M-V_tunnelling_factor_at_the_highest_saddle": [1.0, 1.0, 1.0, 1.0]}, "run_times": ["search over shapes, conformers and spins, with the learned potential OrbMol-v2, 4 runs (6 to 21 atoms): 16 to 107 s each on 4 vCPUs (AMD EPYC, Intel Xeon).", "ωB97X-D3(BJ) relaxations and vibrations, and single points in four functionals, in PySCF, 2 runs (6 to 19 atoms): 769 to 1,615 s each on 16 vCPUs (AMD EPYC).", "ωB97X-D3(BJ) relaxations and vibrations, and single points in four functionals, in PySCF (8 atoms): 60 s on 4 vCPUs (AMD EPYC).", "ωB97X-D3(BJ) relaxations and vibrations, and single points in four functionals, in PySCF (21 atoms): 1,073 s on 8 vCPUs (AMD EPYC).", "search for a reaction's path, with the learned potential OrbMol-v2 (27 atoms): 1,130 s on 16 vCPUs (AMD EPYC).", "ωB97X-D3(BJ) saddle search and vibrations, and single points in four functionals, in PySCF, 2 runs (27 atoms): 4,165 to 11,747 s each on 16 vCPUs (Intel Xeon).", "ωB97X-D3(BJ) relaxation of a complex, its vibrations, and single points in four functionals, in PySCF (27 atoms): 3,829 s on 16 vCPUs (AMD EPYC)."]}